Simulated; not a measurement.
{"formula": "Hf7AuC5", "space_group": "Cmcm", "property": "plasma frequency and Fermi velocity", "method": {"name": "r²SCAN", "program": "The DFT code and BoltzTraP2 26.3.1", "known_error": "In our tests on 28 metals, its plasma frequencies missed the measured ones by 13% in the median and were mostly too high, most of all in the magnets Fe and FeSn, at 1.7 and 2.6 times the measured."}, "notes": ["BoltzTraP2 interpolated the bands from 786 irreducible k-points. The sums over the Fermi surface are at 300 K, without spin–orbit coupling. The plasma frequency is Drude's, unscreened. All electrons are taken to have one mean free path λ, which isn't calculated. Correlations that make electrons heavier are left out."], "values": {"plasma_frequency_eV": 3.07, "rms_fermi_velocity_1e5_m_per_s": 4.54, "resistivity_times_mean_free_path_1e-16_ohm_m2": 25.5, "lowest_plasma_frequency_eV": 1.94, "highest_plasma_frequency_eV": 4.09, "resistivity_times_mean_free_path_along_best_axis_1e-16_ohm_m2": 15.5, "resistivity_times_mean_free_path_along_worst_axis_1e-16_ohm_m2": 55.8}, "structure": {"cell": {"a": 3.322, "b": 11.094, "c": 20.333}, "sites": [["Hf", "4c", 0, 0.4899, 0.25], ["Hf", "8f", 0, 0.0888, 0.6003], ["Hf", "8f", 0, 0.173, 0.1632], ["Hf", "8f", 0, 0.3636, 0.5329], ["Au", "4c", 0, 0.7985, 0.25], ["C", "4a", 0, 0, 0], ["C", "8f", 0, 0.274, 0.0697], ["C", "8f", 0, 0.4543, 0.6384]], "relaxed_in": "r²SCAN", "starting_structure": "a guess, made by putting other elements into another crystal's structure, and relaxing or resizing it with learned potentials"}, "ground_state": {"method": "r²SCAN", "program": "dft", "energy_above_hull_meV_per_atom": 0, "magnetic_order": "none"}, "notes_on_the_results": {"notes": ["The plasma frequency is 4.09 eV along a, 2.80 along b and 1.94 along c, with a root mean square of 3.07. On their own k-mesh, these sums have 0.25 states per eV and atom at the Fermi level.", "The resistivity times λ is 15.5 × 10⁻¹⁶ Ω m² along a, 28.5 along b and 55.8 along c, with a harmonic mean of 25.5."]}, "run_times": {"this_property": ["r²SCAN single point with band energies, 7 runs (26 atoms, 160 k-points): from 52 s (bands at 72 k-points) to 4.7 min (bands at 786 k-points) on 16 vCPUs (Intel Xeon), summing to 18 min.", "BoltzTraP2, band interpolation and Boltzmann transport, 4 runs (26 atoms, 9 bands): from 3 s (324 irreducible k-points) to 6 s (786 irreducible k-points) on 4 vCPUs (Intel Xeon), summing to 21 s.", "Together these used 4.9 vCPU-hours."]}}